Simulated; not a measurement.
{"property": "local vibrational modes of a defect", "host": "silicon", "formula": "Si", "defect": "Se on a site of Si paired with an interstitial Cl", "symbol": "Se_Si–Cl_i", "charge": "+1", "space_group_of_the_host": "Fd-3m", "series": ["Local modes of an interstitial Cl paired with another defect, in silicon", "Local modes of Se_Si–Cl_i in silicon, by charge", "Local modes of Se_Si–Cl_i(+1) across hosts"], "method": "Every value is calculated by DFT, and not measured, in the plane-wave PAW program VASP 6.6.1, and is in the meta-GGA r²SCAN unless it's under another method's name. The cell has 216 sites, on the lattice of r²SCAN in our DFT code, with one mean-value k-point, a cutoff of 500 eV and the PAW files Cl_GW, Se_GW and Si. Its charge has a uniform background, and its forces no correction for that. Each run began with a rough one in PBEsol, from neutral atoms, whose mismatch in charge can set off a BRMIX warning there. The form and spin that it starts from were the lowest at this charge in HSE06, in a search of many sites, shapes and spins in our DFT code, on an earlier build, in which this charge is stable for some Fermi levels. That leaves out states whose carrier spreads into the host's bands. Such a search misses a lower form in about 4% of cases. r²SCAN relaxed that start, and moved the light atom (Cl#1) by ±0.02 Å along three axes. The other force constants began as the perfect supercell's in r²SCAN, with guessed springs for new bonds. Those that a local mode needs were then calculated, by further moves along it, until at least 95% of it lay along calculated moves. That analysis is by our own code. To compare methods, r²SCAN, the screened hybrid HSE06 and the GGAs PBEsol and RPBE were each set to relax the defect in a cell of 64 sites with one k-point, and to move it there along the highest of those modes, up to three (only the highest of a degenerate set), allowing for a small change in their shape. All keep that one lattice. Each method's own would change its values. There is no dispersion term, spin–orbit coupling, temperature or zero-point expansion of the lattice.", "lab_check": "For modes of heavier atoms, r²SCAN passed a check against 45 measured lines in semiconductors, with none in an oxide. It found no mode for one. Its harmonic values of the rest were 2.0% off on average and 9% at worst, and its changes between defects in one host were 8% off, with the right sign in 269 of the 270 that were over 3%. HSE06 was about 2% off, and PBEsol and RPBE 3 to 4% too low. Over both H and heavier atoms, 45 isotope shifts were 4.6% off. Most of the measured lines were read in abstracts, reviews and tables, and no mode in a gap of the host's bands was among them.", "known_error": "In four defects in silicon, a 2×2×2 k-mesh changed the local modes in this cell by at most 1.3%. But it changed the two of H beside Pt by 6% and 25%, and H beside Ag didn't converge on it, so a defect with a deep level and a soft bond can be much further off. Harder PAW files at 950 eV changed 115 defects' modes by 0.5% on average and 7% at most. Moving every atom changed three defects' by at most 0.2%. A mode near a band's edge can count as local in one cell and not in another, and one can be missed if it's weakly localised, above all in a gap, or if it lies mostly on a displaced neighbour. Under 1,000 cm⁻¹ HSE06's values, which come from its forces, are now and then rough. ", "definitions": "A local mode here lies outside the perfect crystal's phonon bands (over 1% above their top, or in a gap and 2.5% clear of them), and has at least 30% of its kinetic energy on the light atoms and their neighbours. The defect's other atoms may have modes of their own, which are given apart, and only where they were calculated and lie over 2% above the bands. The point group is that of the atoms within about 3 Å of the defect, to 0.05 Å. Modes that it makes degenerate are given as one, at their mean, since the cell's shape and its k-points can split them, and can lower the point group too. Wavenumbers are harmonic unless they're called anharmonic, and are for each element's commonest isotope. Whether a mode shows in infrared absorption or Raman scattering isn't calculated. A light atom's force constants and own wavenumbers are with every other atom held, along its three principal axes, and aren't lines of a spectrum. Its quartiles are those of the wavenumbers among which its kinetic energy along that axis is shared once all atoms move. Inside the host's bands these are rough, since they rest mostly on the perfect crystal's force constants, and are no sharp lines. A small v is a vacancy.", "structure_in_r²SCAN": {"shape": "One Cl lies between the sites, with 1 Si at 2.05 Å. One Se lies between the sites, with 6 Si at 2.40 to 2.98 Å and 1 Cl at 2.68 Å. A 4-fold site of Si is empty, 1.22 Å from the Cl and 1.51 Å from the Se. Those two atoms are 2.68 Å apart.", "point_group": "Cs", "atoms_Å": {"Cl#1": "0.000 0.000 0.000", "Si#2": "-0.994 1.514 0.969", "Se#3": "1.720 -1.092 -1.746"}, "largest_force_left_eV/Å": 0.007}, "electrons_in_r²SCAN": {"net_spin_μB": 0, "least_gap_within_one_spin_at_the_k_point_eV": 0.99, "energies_of_other_net_spins_above_it_unrelaxed_with_64_sites_and_one_k_point_eV": {"2 μB": 1.16}}, "top_of_the_host's_phonon_bands_in_r²SCAN": "519 cm⁻¹, from the force constants of a perfect cell of 216 sites.", "local_modes": [{"r²SCAN_wavenumber_cm⁻¹": 559, "degeneracy": 1, "lies": "8% above the host's phonon bands", "motion": "It mainly stretches Si#2–Cl#1.", "shares_of_its_kinetic_energy": {"Cl#1": 0.46, "Si#2": 0.43}, "moves_for_a_longest_of_1": {"Cl#1": "0.49 -0.62 -0.48", "Si#2": "-0.36 0.89 0.28", "Se#3": "-0.04 0.02 0.04"}, "changes_of_bonds_with_those_moves": {"Cl#1–Si#2": 1.88}, "direction_of_Cl#1's_move": "7° from a ⟨111⟩ direction", "isotopes_in_r²SCAN": [{"change": "³⁷Cl in place of ³⁵Cl at Cl#1", "wavenumber_cm⁻¹": 552, "shift_cm⁻¹": -6.8}, {"change": "³⁰Si in place of ²⁸Si at Si#2", "wavenumber_cm⁻¹": 551, "shift_cm⁻¹": -7.9}], "by_method_with_64_sites_and_one_k_point_cm⁻¹": {"r²SCAN": 562, "HSE06": 566, "PBEsol": 531, "RPBE": 539}, "methods'_range_as_%_of_their_mean": 6.5}], "light_atoms_in_r²SCAN": [{"atom": "Cl#1", "neighbours_Å": {"Si#2": 2.054}, "principal_axes": [{"axis": "-0.54 0.65 0.54", "force_constant_eV/Å²": 24.4, "own_wavenumber_cm⁻¹": 436, "quartiles_cm⁻¹": [250, 510, 560]}, {"axis": "-0.43 -0.76 0.48", "force_constant_eV/Å²": 1.38, "own_wavenumber_cm⁻¹": 103, "quartiles_cm⁻¹": [50, 50, 100]}, {"axis": "0.72 0.03 0.69", "force_constant_eV/Å²": 0.5, "own_wavenumber_cm⁻¹": 63, "quartiles_cm⁻¹": [30, 30, 30]}]}], "bonds_by_method_with_64_sites_and_one_k_point_Å": {"Cl#1–Si#2": {"r²SCAN": 2.058, "HSE06": 2.061, "PBEsol": 2.091, "RPBE": 2.087}}, "host_crystal": {"primitive_cell_Å": ["0.0000 2.7221 -2.7221", "-2.7221 -2.7221 0.0000", "0.0000 2.7221 2.7221"], "supercell_matrices": {"216 sites": [[-3, -6, -3], [-3, 0, 3], [-3, 0, -3]], "64 sites": [[-2, -4, -2], [-2, 0, 2], [-2, 0, -2]]}}, "run_times": ["r²SCAN relaxation, force constants and local modes, in VASP, in the main cell (217 atoms): 3,097 s on 32 vCPUs (AMD EPYC).", "r²SCAN relaxation and displacements, in VASP, in the small cell (65 atoms): 356 s on 16 vCPUs (Intel Xeon).", "HSE06 relaxation and displacements, in VASP, in the small cell (65 atoms): 448 s on 16 vCPUs (AMD EPYC).", "PBEsol relaxation and displacements, in VASP, in the small cell (65 atoms): 106 s on 16 vCPUs (AMD EPYC).", "RPBE relaxation and displacements, in VASP, in the small cell (65 atoms): 65 s on 16 vCPUs (Intel Xeon).", "r²SCAN single point at another spin, in VASP, in the small cell (65 atoms): 81 s on 16 vCPUs (Intel Xeon)."]}